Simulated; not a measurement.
{"series": "Wet etching by HF₂⁻, with 3 further water molecules: Ge–SiH₃, with H or F on the centre", "what_changes": "the number of F groups on the centre", "about": "These values are gathered from the members' own records, and the series may have further members that aren't given here. A pair of members is compared in the methods that have both. The methods disagree on it if two put it in opposite orders, each by more than any stated margin, and it's otherwise too close to tell if one is within that margin. Signs are counted likewise. A percentage is null where the mean size is within the margin. Agreement between methods doesn't show that they're right.", "quantities": [{"quantity": "the free-energy barrier at 25 °C, in kJ/mol, as the largest rise from the separate reactants, their complex or an intermediate", "methods_and_checks": ["Each cluster is a free molecule, whose name gives the bond that breaks after a dash, or as atoms 1 and 2 of its SMILES, and one step's rate isn't a film's etch rate. The functionals' values are def2-TZVPD single points by PySCF 2.15.1, in SMD water unless another continuum is named, on B3LYP-D4's structures, which a learned potential proposed, and with B3LYP-D4's vibrations. Any CCSD(T) is Psi4 1.11's DLPNO, with MP2's correction to the basis limit and ωB97M-V's solvation. The separate reactants are the cluster alone, and the etchant with its waters, each at 1 mol/L but for water, which is pure. Every method's barrier is along the path whose top is the lowest found by ωB97M-V, though it may start from a minimum beside that path, and every method's highest free energy is on that same path, which needn't be the lowest by the other methods. These calculations missed their check against measurements. ωB97M-V's barriers are 13 kJ/mol (17%) off on average for molecules in water, and order 49 of 53 clearly different pairs rightly, but its differences are about as far off as the measured ones are large. Against films' etch rates it's 27 kJ/mol (30%) off for Si, Ge and their compounds, and 44 (54%) too low for metals' oxides. It orders only 24 of 35 clear pairs of films rightly, and wrongly makes nitride faster than silica in dilute HF, and Ge slower than Si in H₂O₂."], "members": [{"member": "GeH₃–SiH₃", "note": "Direct.", "ωB97M-V": 171.7, "PBE0-D3(BJ)": 170.7, "r²SCAN-D4": 165.9, "LC-ωPBE-D3(BJ)": 185.6, "CCSD(T)": 188.5, "ωB97M-V in C-PCM": 170.9}, {"member": "GeH₂F–SiH₃", "note": "Associative. Its record lists a doubt.", "ωB97M-V": 160.0, "PBE0-D3(BJ)": 159.4, "r²SCAN-D4": 152.9, "LC-ωPBE-D3(BJ)": 178.1, "CCSD(T)": 175.4, "ωB97M-V in C-PCM": 160.8}, {"member": "GeHF₂–SiH₃", "note": "Associative.", "ωB97M-V": 158.0, "PBE0-D3(BJ)": 156.9, "r²SCAN-D4": 136.1, "LC-ωPBE-D3(BJ)": 176.5, "ωB97M-V in C-PCM": 153.4}, {"member": "GeF₃–SiH₃", "note": "Associative.", "ωB97M-V": 142.7, "PBE0-D3(BJ)": 139.6, "r²SCAN-D4": 115.8, "LC-ωPBE-D3(BJ)": 150.8, "ωB97M-V in C-PCM": 136.5}], "agreement": {"margin": 4.0, "all methods": {"on_each_member's_sign": {"agree": 4, "disagree": 0}, "on_each_pair's_order": {"agree": 5, "disagree": 0, "too_close_to_tell": 1}}, "PBE0-D3(BJ) against ωB97M-V": {"on_each_member's_sign": {"agree": 4, "disagree": 0}, "on_each_pair's_order": {"agree": 5, "disagree": 0, "too_close_to_tell": 1}, "mean_difference": -1.45, "mean_absolute_difference_as_percent_of_the_mean_size": 0.9, "mean_absolute_difference_in_changes_between_members_as_percent_of_their_mean_size": 8.5}, "r²SCAN-D4 against ωB97M-V": {"on_each_member's_sign": {"agree": 4, "disagree": 0}, "on_each_pair's_order": {"agree": 5, "disagree": 0, "too_close_to_tell": 1}, "mean_difference": -15.4, "mean_absolute_difference_as_percent_of_the_mean_size": 9.8, "mean_absolute_difference_in_changes_between_members_as_percent_of_their_mean_size": 87.8}, "LC-ωPBE-D3(BJ) against ωB97M-V": {"on_each_member's_sign": {"agree": 4, "disagree": 0}, "on_each_pair's_order": {"agree": 5, "disagree": 0, "too_close_to_tell": 1}, "mean_difference": 14.7, "mean_absolute_difference_as_percent_of_the_mean_size": 9.3, "mean_absolute_difference_in_changes_between_members_as_percent_of_their_mean_size": 39.8}, "ωB97M-V in C-PCM against ωB97M-V": {"on_each_member's_sign": {"agree": 4, "disagree": 0}, "on_each_pair's_order": {"agree": 5, "disagree": 0, "too_close_to_tell": 1}, "mean_difference": -2.7, "mean_absolute_difference_as_percent_of_the_mean_size": 2.0, "mean_absolute_difference_in_changes_between_members_as_percent_of_their_mean_size": 27.9}, "CCSD(T) against ωB97M-V": {"on_each_member's_sign": {"agree": 2, "disagree": 0}, "on_each_pair's_order": {"agree": 1, "disagree": 0}, "mean_difference": 16.1, "mean_absolute_difference_as_percent_of_the_mean_size": 9.7, "mean_absolute_difference_in_changes_between_members_as_percent_of_their_mean_size": 12.0}}}, {"quantity": "the path's highest free energy above the separate reactants at 25 °C, in kJ/mol", "methods_and_checks": ["Each cluster is a free molecule, whose name gives the bond that breaks after a dash, or as atoms 1 and 2 of its SMILES, and one step's rate isn't a film's etch rate. The functionals' values are def2-TZVPD single points by PySCF 2.15.1, in SMD water unless another continuum is named, on B3LYP-D4's structures, which a learned potential proposed, and with B3LYP-D4's vibrations. Any CCSD(T) is Psi4 1.11's DLPNO, with MP2's correction to the basis limit and ωB97M-V's solvation. The separate reactants are the cluster alone, and the etchant with its waters, each at 1 mol/L but for water, which is pure. Every method's barrier is along the path whose top is the lowest found by ωB97M-V, though it may start from a minimum beside that path, and every method's highest free energy is on that same path, which needn't be the lowest by the other methods. These calculations missed their check against measurements. ωB97M-V's barriers are 13 kJ/mol (17%) off on average for molecules in water, and order 49 of 53 clearly different pairs rightly, but its differences are about as far off as the measured ones are large. Against films' etch rates it's 27 kJ/mol (30%) off for Si, Ge and their compounds, and 44 (54%) too low for metals' oxides. It orders only 24 of 35 clear pairs of films rightly, and wrongly makes nitride faster than silica in dilute HF, and Ge slower than Si in H₂O₂."], "members": [{"member": "GeH₃–SiH₃", "ωB97M-V": 171.7, "PBE0-D3(BJ)": 170.7, "r²SCAN-D4": 165.9, "LC-ωPBE-D3(BJ)": 185.6, "CCSD(T)": 188.5, "ωB97M-V in C-PCM": 170.9}, {"member": "GeH₂F–SiH₃", "ωB97M-V": 160.0, "PBE0-D3(BJ)": 159.4, "r²SCAN-D4": 152.9, "LC-ωPBE-D3(BJ)": 178.1, "CCSD(T)": 175.4, "ωB97M-V in C-PCM": 160.8}, {"member": "GeHF₂–SiH₃", "ωB97M-V": 158.0, "PBE0-D3(BJ)": 156.9, "r²SCAN-D4": 136.1, "LC-ωPBE-D3(BJ)": 176.5, "ωB97M-V in C-PCM": 153.4}, {"member": "GeF₃–SiH₃", "ωB97M-V": 142.7, "PBE0-D3(BJ)": 139.6, "r²SCAN-D4": 105.5, "LC-ωPBE-D3(BJ)": 150.8, "ωB97M-V in C-PCM": 134.3}], "agreement": {"margin": 4.0, "all methods": {"on_each_member's_sign": {"agree": 4, "disagree": 0}, "on_each_pair's_order": {"agree": 5, "disagree": 0, "too_close_to_tell": 1}}, "PBE0-D3(BJ) against ωB97M-V": {"on_each_member's_sign": {"agree": 4, "disagree": 0}, "on_each_pair's_order": {"agree": 5, "disagree": 0, "too_close_to_tell": 1}, "mean_difference": -1.45, "mean_absolute_difference_as_percent_of_the_mean_size": 0.9, "mean_absolute_difference_in_changes_between_members_as_percent_of_their_mean_size": 8.5}, "r²SCAN-D4 against ωB97M-V": {"on_each_member's_sign": {"agree": 4, "disagree": 0}, "on_each_pair's_order": {"agree": 5, "disagree": 0, "too_close_to_tell": 1}, "mean_difference": -18.0, "mean_absolute_difference_as_percent_of_the_mean_size": 11.4, "mean_absolute_difference_in_changes_between_members_as_percent_of_their_mean_size": 122.5}, "LC-ωPBE-D3(BJ) against ωB97M-V": {"on_each_member's_sign": {"agree": 4, "disagree": 0}, "on_each_pair's_order": {"agree": 5, "disagree": 0, "too_close_to_tell": 1}, "mean_difference": 14.7, "mean_absolute_difference_as_percent_of_the_mean_size": 9.3, "mean_absolute_difference_in_changes_between_members_as_percent_of_their_mean_size": 39.8}, "ωB97M-V in C-PCM against ωB97M-V": {"on_each_member's_sign": {"agree": 4, "disagree": 0}, "on_each_pair's_order": {"agree": 5, "disagree": 0, "too_close_to_tell": 1}, "mean_difference": -3.25, "mean_absolute_difference_as_percent_of_the_mean_size": 2.3, "mean_absolute_difference_in_changes_between_members_as_percent_of_their_mean_size": 35.3}, "CCSD(T) against ωB97M-V": {"on_each_member's_sign": {"agree": 2, "disagree": 0}, "on_each_pair's_order": {"agree": 1, "disagree": 0}, "mean_difference": 16.1, "mean_absolute_difference_as_percent_of_the_mean_size": 9.7, "mean_absolute_difference_in_changes_between_members_as_percent_of_their_mean_size": 12.0}}}]}